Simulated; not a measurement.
{"title": "Ca dissolved in V₂AlC", "series": ["Ca in conducting carbides, on a metal's site", "Guests in V₂AlC, on the Al site", "Guests in V₂AlC, on the V site"], "method": "Plane-wave PAW DFT in our DFT code, in a neutral periodic cell of the ideal crystal, of fixed size, at 0 K, with no zero-point energy or spin–orbit coupling. The learned potential PET-OMat-S 1.0 proposed starting structures, and gives none of the values. r²SCAN relaxed them with quicker settings: a 2×2×2 k-mesh, a smearing of 0.2 eV, coarser grids, larger cores for a host's late metals, and plane waves that fade out around 390 eV. r²SCAN's energies are single points at those structures, on a 6×6×5 mesh (interpolated from a coarser one) with that cutoff at 390 eV and a search for lower electronic and magnetic states, and are extrapolated from a smearing of 0.1 eV to none. PBEsol, RPBE and optB86b-vdW gave single points on the coarse mesh, with spin only where r²SCAN has moments and with those structures stretched to each one's own lattice, and take r²SCAN's correction for the mesh.", "definitions": "A solution energy is that of putting one guest atom in the crystal, and is positive where that costs energy. The guest comes from face-centred cubic Ca. A removed host atom joins its own pure element (body-centred cubic V; face-centred cubic Al; diamond), so energies for different sites aren't for one equilibrium. A relaxation volume is by how much the defect would swell the crystal at a fixed shape (which the bulk modulus also assumes), from the cell's pressure. The strain energy is roughly what that swelling would take off the solution energy, and hasn't been taken off.", "known_errors": "These solution energies haven't been checked against measurements. In tests, a final mesh 1.6 times as dense moved 9 solution energies by 0.03 eV on average (0.9% of their size, and 0.06 eV at most). Cells of twice the size moved 15 solution energies by 0.05 eV on average (1.4% of their size, and 0.19 eV at most). VASP in our DFT code's place moved 9 solution energies by 0.01 eV on average (0.3% of their size, and 0.03 eV at most).", "host": {"name": "V₂AlC", "structure": "layered MAX phase", "space_group": "P6_3/mmc (194)", "r²SCAN lattice constants, Å": [2.886, 2.886, 13.119], "r²SCAN bulk modulus, GPa": 185, "supercell": "128 sites, at least 11.54 Å from their images", "formation energy, eV per atom": {"r²SCAN": -0.62, "PBEsol": -0.58, "RPBE": -0.56, "optB86b-vdW": -0.57}}, "sites": {"on the V site": {"solution energy, eV": {"against pure V": {"r²SCAN": 3.58, "PBEsol": 3.49, "RPBE": 3.47, "optB86b-vdW": 3.24}}, "agreement": "r²SCAN, PBEsol, RPBE and optB86b-vdW put it from 3.24 to 3.58 eV, a spread of 9% of r²SCAN's value.", "in r²SCAN": {"guest's nearest atoms' distances, Å": {"C": [2.29, 2.29, 2.29], "Al": [2.72, 2.72, 2.72], "V": [2.95, 2.95, 2.95, 2.95, 2.95, 2.95]}, "guest's moment, μB": 0.0, "relaxation volume, Å³": 13.9, "those distances in the perfect crystal, Å": {"C": [2.01, 2.01, 2.01]}, "guest's distance from the site, Å": 0.3, "largest move of a host atom, Å": 0.24, "strain energy of the fixed cell, eV": 0.07, "atoms around the guest (x y z from it, Å)": "C -1.52 0.88 -1.47; C 0.00 -1.75 -1.47; C 1.52 0.88 -1.47; Al -1.62 -0.94 1.98; Al 0.00 1.88 1.97; Al 1.63 -0.94 1.97; V -1.45 -2.54 -0.33; V -2.93 0.02 -0.33; V 1.48 2.53 -0.33; V 2.93 0.02 -0.33; V -1.48 2.53 -0.33; V 1.45 -2.54 -0.33; V -1.43 -0.83 -2.54; V 0.00 1.65 -2.54; V 1.43 -0.83 -2.54"}}, "on the Al site": {"solution energy, eV": {"against pure Al": {"r²SCAN": 3.16, "PBEsol": 2.91, "RPBE": 2.98, "optB86b-vdW": 2.79}}, "agreement": "r²SCAN, PBEsol, RPBE and optB86b-vdW put it from 2.79 to 3.16 eV, a spread of 12% of r²SCAN's value.", "in r²SCAN": {"guest's nearest atoms' distances, Å": {"V": [2.81, 2.81, 2.81, 2.81, 2.81, 2.81], "Al": [2.94, 2.94, 2.94, 2.94, 2.94, 2.95]}, "guest's moment, μB": 0.0, "relaxation volume, Å³": 11.6, "those distances in the perfect crystal, Å": {"V": [2.72, 2.72, 2.72, 2.72, 2.72, 2.72], "Al": [2.89, 2.89, 2.89, 2.89, 2.89, 2.89]}, "guest's distance from the site, Å": 0.0, "largest move of a host atom, Å": 0.09, "strain energy of the fixed cell, eV": 0.05, "atoms around the guest (x y z from it, Å)": "V 0.00 -1.72 -2.22; V -1.49 0.86 -2.22; V 0.00 -1.72 2.22; V -1.49 0.87 2.22; V 1.50 0.86 -2.22; V 1.50 0.86 2.22; Al -1.44 -2.56 0.00; Al -2.94 0.03 0.00; Al 1.45 -2.56 0.00; Al -1.50 2.54 0.00; Al 2.94 0.03 0.00; Al 1.50 2.54 0.00"}}}, "run_times": ["r²SCAN relaxation of the perfect supercell, in our DFT code (128 atoms): 65 s on 16 vCPUs (AMD EPYC).", "r²SCAN single points at the full cutoff, on the fine mesh with a search for lower electronic states, and on the coarse mesh, in our DFT code (128 atoms): 1,558 s on 16 vCPUs (AMD EPYC).", "single points in PBEsol, RPBE, optB86b-vdW, in our DFT code (128 atoms): 207 s on 8 vCPUs (AMD EPYC).", "relaxations of a reference crystal or molecule in each functional, in our DFT code, 10 runs (1 to 8 atoms): 4 to 51 s each on 8 vCPUs (AMD EPYC, Intel Xeon, Intel Xeon 6975P-C).", "a search for single sites' forms with the learned potential PET-OMat-S 1.0, which only proposes structures, 2 runs (128 atoms): 67 to 76 s each on 4 vCPUs (AMD EPYC).", "r²SCAN relaxations of one site, in our DFT code, 2 runs (128 atoms): 79 to 98 s each on 8 vCPUs (AMD EPYC 9755).", "r²SCAN single points at the full cutoff, on the fine mesh with a search for lower electronic states, and on the coarse mesh, in our DFT code, 2 runs (128 atoms): 34 to 58 s each on one H100.", "single points in PBEsol, RPBE, optB86b-vdW, in our DFT code, 2 runs (128 atoms): 10 s each on one H100."]}